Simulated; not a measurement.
{"series": "Core-level shifts of the host's atoms around a guest on a site of Ga next to F on a site of N in wurtzite GaN", "what_changes": "the guest and the charge, and with them at times the shape or the kind of site", "about": "These values are gathered from the members' own records, and the series may have further members that aren't given here. A pair of members is compared in the methods that have both. The methods disagree on it if two put it in opposite orders, each by more than any stated margin, and it's otherwise too close to tell if one is within that margin. Signs are counted likewise. A percentage is null where the mean size is within the margin. Agreement between methods doesn't show that they're right.", "quantities": [{"quantity": "the N 1s shift of any N that is bonded to H, or else of the defect's own N, or else of the one whose bonds it changes most, or if our count of bonds finds none, of the one within 5.5 Å that has the largest initial-state shift, against its own site in the perfect crystal (or, if it's on none, the mean of the sites), in eV", "methods_and_checks": ["Each is a ΔSCF shift in VASP, with a whole core hole, on r²SCAN's structure in a cell of 156 sites, and is positive for a higher binding energy. A small v is a vacancy. This method missed its lab check: r²SCAN's shifts of hosts' atoms were a mean 56% off those measured for the same bonds at surfaces, at interfaces and in films, mostly too large at charged defects and too small at neutral ones, and its shifts of guests were 89% off. That of Si–H in silicon had the wrong sign, and no metal's line was checked."], "members": [{"member": "Al_Ga–F_N(+2)", "note": "The N is on or near a site of its own, 1.8 Å from the nearest part of the defect, and has 1 Al at 1.85 Å and 3 Ga at 1.96 to 1.98 Å.", "r²SCAN": 0.73, "HSE06": 0.74, "PBEsol": 0.69}, {"member": "Al_Ga–F_N(0)", "note": "The N is on or near a site of its own, 1.9 Å from the nearest part of the defect, and has 1 Al at 1.85 Å and 3 Ga at 1.95 to 1.97 Å.", "r²SCAN": 0.07, "HSE06": 0.07, "PBEsol": 0.03}, {"member": "B_Ga–F_N(+2)", "note": "The N is on or near a site of its own, 1.5 Å from the nearest part of the defect, and has 1 B at 1.52 Å and 3 Ga at 2.03 to 2.04 Å.", "r²SCAN": 1.26, "HSE06": 1.27, "PBEsol": 1.2}, {"member": "B_Ga–F_N(0)", "note": "The N is on or near a site of its own, 1.6 Å from the nearest part of the defect, and has 1 B at 1.61 Å and 3 Ga at 1.95 to 2.01 Å. Another N's initial-state shift in r²SCAN is the other way, -0.21 eV against this one's +0.12.", "r²SCAN": 0.22, "HSE06": 0.23, "PBEsol": 0.21}, {"member": "Be_Ga–F_N(+1)", "note": "The N is on or near a site of its own, 1.7 Å from the nearest part of the defect, and has 1 Be at 1.70 Å and 3 Ga at 1.95 to 1.97 Å.", "r²SCAN": 0.11, "HSE06": 0.11, "PBEsol": 0.1}, {"member": "Be_Ga–F_N(-1)", "note": "The N is on or near a site of its own, 1.8 Å from the nearest part of the defect, and has 1 Be at 1.75 Å and 3 Ga at 1.91 to 1.95 Å.", "r²SCAN": -0.81, "HSE06": -0.82, "PBEsol": -0.79}, {"member": "Ca_Ga–F_N(+1)", "note": "The N is on or near a site of its own, 2.2 Å from the nearest part of the defect, and has 3 Ga at 1.89 to 1.90 Å and 1 Ca at 2.21 Å. Another N's initial-state shift in r²SCAN is the other way, +0.80 eV against this one's -0.70.", "r²SCAN": -0.59, "HSE06": -0.6, "PBEsol": -0.56}, {"member": "Ca_Ga–F_N(-1)", "note": "The N is on or near a site of its own, 2.3 Å from the nearest part of the defect, and has 3 Ga at 1.87 to 1.90 Å and 1 Ca at 2.26 Å.", "r²SCAN": -1.3, "HSE06": -1.33, "PBEsol": -1.26}, {"member": "Cd_Ga–F_N(+1)", "note": "The N is on or near a site of its own, 2.1 Å from the nearest part of the defect, and has 3 Ga at 1.89 to 1.92 Å and 1 Cd at 2.13 Å. Another N's initial-state shift in r²SCAN is the other way, +0.66 eV against this one's -0.15.", "r²SCAN": -0.2, "HSE06": -0.2, "PBEsol": -0.16}], "agreement": {"margin": 0.1, "all methods": {"on_each_member's_sign": {"agree": 7, "disagree": 0, "too_close_to_tell": 2}, "on_each_pair's_order": {"agree": 35, "disagree": 0, "too_close_to_tell": 1}}, "HSE06 against r²SCAN": {"on_each_member's_sign": {"agree": 8, "disagree": 0, "too_close_to_tell": 1}, "on_each_pair's_order": {"agree": 35, "disagree": 0, "too_close_to_tell": 1}, "mean_difference": -0.00222, "mean_absolute_difference_as_percent_of_the_mean_size": 1.5, "mean_absolute_difference_in_changes_between_members_as_percent_of_their_mean_size": 1.5}, "PBEsol against r²SCAN": {"on_each_member's_sign": {"agree": 7, "disagree": 0, "too_close_to_tell": 2}, "on_each_pair's_order": {"agree": 35, "disagree": 0, "too_close_to_tell": 1}, "mean_difference": -0.00333, "mean_absolute_difference_as_percent_of_the_mean_size": 5.5, "mean_absolute_difference_in_changes_between_members_as_percent_of_their_mean_size": 4.8}}}]}